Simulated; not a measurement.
{"material": "amorphous Al₄₈Si₄₀Sc₆Ti₆ oxynitride with 30% N", "family": "silicate, aluminate and oxynitride glasses", "design": {"Al": 48, "Mg": 0, "Sr": 0, "La": 0, "Y": 0, "Sc": 6, "Ta": 0, "Ti": 6, "nitrogen": 30}, "nominal_atomic_percent": {"Al": 19.17, "Si": 15.97, "Sc": 2.4, "Ti": 2.4, "O": 42.05, "N": 18.02}, "method": "One small cell of this glass, which a learned potential quenched from the melt. r²SCAN in the DFT code relaxed the atoms without spin, in a cell whose volume the potential had set, and HSE06 was run on the result. A gap lies between a cell's highest filled and lowest empty levels at Γ, so tail and defect states count. The formation energy is from the elements' crystals and O₂ and N₂ molecules, with no correction. The quench is many orders of magnitude faster than any real melt's, and the glass has no hydrogen or pores, so a deposited film may be denser or lighter. This composition may crystallise, unmix or lose nitrogen when it is really melted.", "check_against_measurements": "None of these values has been checked against measurements.", "atoms_in_the_cell": {"Al": 16, "N": 14, "O": 34, "Sc": 2, "Si": 12, "Ti": 2}, "shows_crystalline_order": false, "formation_energy_ev_per_atom": -2.471, "r2scan_gap_ev": 3.034, "hse06_gap_ev": 4.272, "relaxation": {"converged": true, "steps": 9, "energy_change_ev": -0.102, "largest_force_left_ev_per_angstrom": 0.035}, "structure_from_the_learned_potential": {"cubic_cell_side_angstrom": 9.857, "positions_angstrom": {"Al": [[7.643, 8.3, 1.292], [5.08, 8.17, 3.233], [7.986, 8.85, 8.037], [1.241, 4.48, 7.794], [9.728, 6.868, 9.302], [3.484, 2.465, 3.015], [3.232, 9.221, 0.422], [9.564, 4.405, 0.339], [8.391, 1.237, 0.295], [7.23, 1.987, 7.168], [2.636, 1.18, 7.562], [2.535, 7.924, 4.199], [5.183, 5.446, 4.547], [9.716, 1.709, 7.31], [1.268, 1.068, 4.643], [7.756, 7.085, 4.953]], "N": [[8.331, 0.853, 8.299], [9.186, 8.364, 2.299], [6.194, 3.23, 8.042], [0.052, 5.989, 1.18], [8.608, 2.627, 6.156], [7.13, 0.187, 1.138], [5.97, 2.724, 1.044], [1.074, 0.526, 6.464], [5.189, 1.854, 3.321], [8.578, 8.563, 6.071], [4.429, 4.119, 5.638], [0.162, 0.981, 1.155], [4.013, 5.906, 0.863], [5.631, 4.729, 2.875]], "O": [[6.258, 7.238, 1.952], [0.992, 2.697, 8.291], [0.427, 2.47, 4.046], [8.474, 0.751, 4.18], [8.18, 7.796, 9.504], [0.294, 8.077, 8.031], [6.557, 0.765, 5.968], [2.775, 4.063, 3.481], [4.093, 6.772, 3.881], [2.857, 2.026, 4.81], [6.474, 6.12, 5.452], [2.156, 5.725, 8.732], [7.703, 3.086, 3.419], [4.575, 5.327, 8.054], [3.53, 2.729, 7.619], [1.514, 6.796, 3.183], [6.624, 5.178, 0.3], [3.828, 7.884, 8.847], [3.974, 0.066, 7.022], [4.4, 9.102, 1.827], [4.764, 0.233, 9.45], [8.866, 6.275, 3.904], [1.27, 3.725, 0.87], [3.918, 9.127, 4.334], [1.432, 9.616, 3.471], [2.978, 1.677, 1.575], [1.682, 4.321, 6.099], [6.254, 8.587, 7.744], [9.609, 5.186, 8.558], [8.311, 3.142, 0.098], [1.75, 8.584, 1.093], [1.576, 7.866, 5.664], [2.32, 0.548, 9.155], [6.682, 8.58, 4.235]], "Sc": [[2.211, 5.374, 1.841], [4.668, 0.826, 5.129]], "Si": [[6.679, 3.609, 9.655], [9.764, 6.821, 2.681], [6.207, 3.14, 2.735], [4.823, 9.091, 8.16], [5.607, 5.738, 1.495], [7.605, 9.649, 5.113], [2.841, 3.786, 5.143], [4.713, 3.851, 7.341], [0.508, 8.678, 6.523], [0.634, 9.399, 1.989], [3.675, 6.185, 9.084], [8.73, 2.395, 4.49]], "Ti": [[1.554, 1.924, 0.398], [5.48, 0.853, 1.318]]}}, "structure_relaxed_by_dft": {"cubic_cell_side_angstrom": 9.857, "positions_angstrom": {"Al": [[7.654, 8.262, 1.279], [5.092, 8.178, 3.232], [8.018, 8.834, 8.035], [1.221, 4.495, 7.794], [9.806, 6.877, 9.301], [3.502, 2.443, 3.011], [3.239, 9.255, 0.449], [9.551, 4.421, 0.334], [8.402, 1.247, 0.274], [7.235, 1.984, 7.164], [2.63, 1.165, 7.57], [2.554, 7.884, 4.222], [5.203, 5.441, 4.549], [9.713, 1.73, 7.294], [1.24, 1.082, 4.631], [7.761, 7.067, 4.971]], "N": [[8.34, 0.852, 8.286], [9.186, 8.371, 2.301], [6.168, 3.211, 8.038], [0.048, 5.992, 1.198], [8.601, 2.639, 6.155], [7.165, 0.164, 1.126], [5.981, 2.706, 1.043], [1.07, 0.537, 6.453], [5.207, 1.835, 3.318], [8.58, 8.557, 6.062], [4.447, 4.102, 5.63], [0.166, 0.991, 1.149], [3.976, 5.889, 0.861], [5.637, 4.725, 2.876]], "O": [[6.254, 7.22, 1.941], [0.986, 2.71, 8.291], [0.42, 2.495, 4.039], [8.508, 0.758, 4.203], [8.227, 7.776, 9.504], [0.296, 8.119, 8.026], [6.551, 0.766, 5.949], [2.795, 4.05, 3.48], [4.112, 6.785, 3.9], [2.854, 2.01, 4.797], [6.47, 6.124, 5.472], [2.104, 5.801, 8.737], [7.701, 3.093, 3.422], [4.508, 5.298, 8.054], [3.525, 2.703, 7.591], [1.518, 6.797, 3.18], [6.573, 5.168, 0.279], [3.839, 7.891, 8.87], [3.981, 0.051, 7.033], [4.422, 9.114, 1.842], [4.759, 0.253, 9.464], [8.857, 6.273, 3.904], [1.261, 3.743, 0.839], [3.907, 9.13, 4.343], [1.421, 9.635, 3.465], [2.943, 1.676, 1.579], [1.7, 4.318, 6.104], [6.268, 8.597, 7.796], [9.598, 5.199, 8.554], [8.299, 3.155, 0.078], [1.756, 8.6, 1.096], [1.578, 7.84, 5.675], [2.298, 0.55, 9.163], [6.689, 8.585, 4.227]], "Sc": [[2.186, 5.352, 1.849], [4.664, 0.826, 5.131]], "Si": [[6.656, 3.603, 9.643], [9.761, 6.831, 2.697], [6.208, 3.134, 2.732], [4.833, 9.097, 8.182], [5.575, 5.724, 1.496], [7.605, 9.653, 5.096], [2.849, 3.766, 5.145], [4.702, 3.833, 7.333], [0.52, 8.687, 6.513], [0.63, 9.402, 1.989], [3.646, 6.192, 9.083], [8.727, 2.413, 4.49]], "Ti": [[1.556, 1.935, 0.403], [5.529, 0.834, 1.314]]}}, "run_times": ["a learned potential's quench at 7 K/ps in LAMMPS, 4 melts to a run, 4 runs (398 to 401 atoms): 3,874 to 4,822 s each on 4 vCPUs (AMD EPYC).", "a learned potential's quench of 6 small cells in LAMMPS (80 atoms): 487 s on 4 vCPUs (AMD EPYC).", "r²SCAN relaxation, 6 runs (78 to 80 atoms): 41 to 81 s each on 16 vCPUs (AMD EPYC, Intel Xeon).", "r²SCAN single point, 6 runs (78 to 80 atoms): 5 to 22 s each on 16 vCPUs (AMD EPYC, Intel Xeon).", "HSE06 single point, 6 runs (78 to 80 atoms): 16 to 35 s each on 16 vCPUs (AMD EPYC, Intel Xeon)."]}